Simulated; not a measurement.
{"material": "C2/m Ni₃Sn₄(100) on I4/mmm CaO₂(001)", "family": "metals on semiconductors and insulators", "design": {"substrate": "CaO2", "film": "Ni3Sn4", "fit": 1}, "method": "One abrupt interface between two stoichiometric slabs in vacuum, at 0 K, with the film strained to the substrate. Indices are on the axes of each space group's standard setting. Each crystal was relaxed beforehand in r²SCAN+rVV10 in VASP. The learned potential PET-MAD ranked its faces and endings, and with D3 chose the arrangement, and but for magnetic metals and some other magnets set the film's thinning and inner displacements and each slab's far face, which DFT holds as they are. r²SCAN+rVV10 in our DFT code (PAW, 480 eV, dipole correction) relaxed up to 6 Å on each side of the interface, and the same atoms of each slab alone, for up to three pairs of endings. The values are those of the pair with the highest work of separation less the cost of its two cuts, which is the potential's less what the bare slabs gain in DFT. Band edges are those of the unstrained bulk crystals in HSE06, plus any spin–orbit shift from r²SCAN in VASP, lined up by the atoms' potentials in each slab's middle, and followed to the interface along any field there.", "check_against_measurements": {"summary": "The barriers were compared with published measurements on 249 pairs, whatever face was measured and with a pair's two barriers related by its measured gap, and were 0.45 eV off for electrons and 0.53 for holes (root mean square), with the largest misses on wide gaps. Their differences between two substrates under one metal beat predicting none, though for electrons only narrowly without the gaps of over 5 eV, but those between two metals on one substrate didn't: they were 0.44 eV off against 0.38, though 70% of those measured at 0.2 eV or more had the right sign. The works were compared with those of 62 pairs, mostly from liquid drops on ceramics or glass and then raised by 28% (the median by which the solid metals' calculated surface energies exceed their liquids' measured surface tensions), and were 0.76 J/m² too high on average, most of all on nitrides, SiC and diamond, and their differences were worse than predicting none (1.04 against 0.54 J/m²). The dipole is unchecked. Where two metals' barriers were calculated to differ by 0.65 eV or more, the measured difference was typically a third of that, so a ranking of metals is the calculation's, and may not hold in real contacts. The 25 electron barriers that were calculated at 0.6 eV or less, with 1.5 eV or more for holes, were 0.5 eV too low on average. About a fifth of the library was added after this comparison: most of its magnets, ordered alloys and semimetals, every crystal of over 24 atoms, and those with Pr, Nd or a noble gas. Eleven electron barriers with those metals, seven of them Cr's, were then 0.77 eV off, or 0.43 without Cr on BN, which was 2.2 eV too low. Three more were stopped unfinished.", "properties": {"electron barrier": {"bar": "missed, with an error in a change of substrate of 0.63 eV, against a bar of 0.40 and 1.31 for predicting no change", "least_change_taken_as_resolved": "0.65 eV"}, "hole barrier": {"bar": "missed, with an error in a change of substrate of 0.80 eV, against a bar of 0.40 and 1.71 for predicting no change", "least_change_taken_as_resolved": "0.8 eV"}}, "failed": {"a barrier's change between two metals on one substrate": "an error of 0.44 eV, against a bar of 0.40 and 0.38 for predicting no change", "work of separation": "an error in a change of 1.04 J/m², against a bar of 0.45 and 0.54 for predicting no change"}}, "known_limit": "Against measurements of liquid metals on crystals with a gap, this method's works of separation did worse than predicting no change. They are those of ideal, clean faces, and can be many times the measured ones, above all on diamond, SiC and nitrides. Our DFT code often warns that a k-mesh, which is shifted off Γ, lacks the crystal's symmetry. For 107 bulk crystals with that warning, the HSE06 gaps were within 0.1 eV of VASP's. Its effect on the slabs is untested.", "warnings": ["Nothing tests how far the two crystals would react in time, or whether this interface could be grown. Other faces, endings or oxygen contents can give very different values."], "caution": "Some of these results are doubtful; see the notes after them.", "substrate": {"formula": "CaO2", "space_group": "I4/mmm", "lattice_lengths_A": [3.273, 3.273, 6.634], "face": "(001)", "cells_in_the_ending": 1, "outer_planes_before_relaxing": "O, Ca at 0.8 Å, O at 1.5 Å", "on_the_relaxed_bare_face": "each element's outermost atom lies at a depth of 0.0 Å for O and 0.8 Å for Ca", "hse06_gap_eV": 5.11, "r2scan_rvv10_gap_without_spin_orbit_coupling_eV": 3.51, "spin_orbit_coupling_included": false, "bare_ionisation_energy_eV": 6.44, "bare_electron_affinity_eV": 1.33}, "film": {"formula": "Ni3Sn4", "space_group": "C2/m", "lattice_lengths_A": [12.135, 4.041, 5.201], "face": "(100)", "cells_in_the_ending": 1, "outer_planes_before_relaxing": "Ni, Sn at 0.8 Å, Sn at 2.0 Å, Ni at 2.5 Å", "on_the_relaxed_bare_face": "each element's outermost atom lies at a depth of 0.0 Å for Sn and 0.2 Å for Ni", "note": "The lattice lengths are the unstrained crystal's, and the bare levels the strained film's.", "bare_work_function_eV": 4.52}, "fit": "4 cells of Ni₃Sn₄(100) on 8 of CaO₂(001), with [01-1] along [100], in 85.7 Å² and 200 atoms; the film is strained by +2.6% and −0.6% in the plane and −0.7% along its normal", "values": {"electron_barrier_eV": 3.29, "hole_barrier_eV": 1.82, "work_of_separation_J_per_m2": 3.02, "shortest_distance_across_A": 1.82, "interface_dipole_eV": -0.1}, "standard_errors": {}, "definitions": {"electron_barrier_eV": "The substrate's conduction edge less the Fermi level.", "hole_barrier_eV": "The Fermi level less the substrate's valence edge.", "work_of_separation_J_per_m2": "The energy to part the interface into two relaxed slabs, with the film still strained.", "shortest_distance_across_A": "The shortest distance between an atom of the substrate and one of the film.", "interface_dipole_eV": "How far joining raises the film's levels against the substrate's, from where a common vacuum level puts them."}, "search": ["the learned potential PET-MAD, with D3's dispersion, relaxed 30 placings of 3 pairs of endings, and has a work of separation of 2.98 J/m² for this one", "CaO₂ ends, before relaxing and in one cell of its face, in O, Ca at 0.8 Å, O at 1.5 Å", "Ni₃Sn₄ ends, before relaxing and in one cell of its face, in Ni, Sn at 0.8 Å, Sn at 2.0 Å, Ni at 2.5 Å"], "other_endings": ["in the same DFT with Ni₃Sn₄ ending in Sn, Ni at 0.5 Å, Ni at 1.3 Å, Sn at 1.8 Å, which ranks 1.19 J/m² behind: electron barrier 2.74 eV, hole barrier 2.37 eV, dipole +0.31 eV and work of separation 1.75 J/m², with a bare work function of 4.38 eV for Ni₃Sn₄ and Ni–O nearest across (its joined cell's furthest atom, of O, moved 2.55 Å; less sure, for a rearranged joined cell and the start of a reaction or of mixing)", "in the same DFT with Ni₃Sn₄ ending in Sn, Ni at 0.8 Å, Sn at 1.7 Å, Sn at 2.9 Å, which ranks 1.22 J/m² behind: electron barrier 2.48 eV, hole barrier 2.63 eV, dipole +0.56 eV and work of separation 1.73 J/m², with a bare work function of 4.37 eV for Ni₃Sn₄ and Ni–O nearest across (its joined cell's furthest atom, of O, moved 2.80 Å; less sure, for a rearranged joined cell and the start of a reaction or of mixing)"], "bonding": "shortest distance across 1.82 Å (Ni–O, the film's atom first); contacts within 1.17 times their covalent radii and 0.7 Å of both atoms' shortest: Ni–O 11.7 per nm² at 1.82–2.02 Å, Sn–O 9.3 per nm² at 1.97–2.19 Å", "structure": {"cell_A": [[-6.546, 0.0, 0.0], [-3.273, -13.092, 0.0], [0.0, 0.0, 44.8]], "symbols": "O Ca O O Ca O O Ca O O Ca O O Ca O O Ca O O Ca O O Ca O O Ca O O Ca O O Ca O O Ca O O Ca O O Ca O O Ca O O Ca O O Ca O O Ca O O Ca O O Ca O O Ca O O Ca O O Ca O O Ca O O Ca O O Ca O O Ca O O Ca O O Ca O O Ca O O Ca O O Ca O O Ca O O Ca O O Ca O O Ca O O Ca O O Ca O O Ca O O Ca O O Ca O O Ca O O Ca O O Ca O O Ca O O Ca O O Ca O O Ca O Sn Sn Ni Ni Sn Sn Ni Sn Sn Ni Ni Sn Sn Ni Sn Sn Ni Ni Sn Sn Ni Sn Sn Ni Ni Sn Sn Ni Sn Sn Ni Ni Sn Sn Ni Sn Sn Ni Ni Sn Sn Ni Sn Sn Ni Ni Sn Sn Ni Sn Sn Ni Ni Sn Sn Ni", "substrate_atoms": 144, "positions_from_the_learned_potential_A": [[-6.55, -9.83, 7.17], [-4.91, -8.19, 8.0], [-6.55, -9.83, 8.68], [-4.92, -8.18, 10.54], [-6.56, -9.82, 11.3], [-4.91, -8.18, 12.03], [-6.55, -9.82, 13.85], [-4.91, -8.18, 14.6], [-6.55, -9.82, 15.35], [-4.91, -8.18, 17.16], [-6.55, -9.82, 17.92], [-4.91, -8.18, 18.67], [-6.55, -9.82, 20.48], [-4.88, -8.2, 21.48], [-6.64, -9.86, 21.97], [-4.87, -8.17, 23.78], [-6.38, -9.73, 24.38], [-6.39, -8.13, 26.29], [-6.55, -6.56, 7.17], [-4.91, -4.92, 8.0], [-6.55, -6.55, 8.68], [-4.92, -4.9, 10.54], [-6.56, -6.55, 11.3], [-4.91, -4.91, 12.03], [-6.55, -6.55, 13.85], [-4.91, -4.91, 14.6], [-6.55, -6.55, 15.35], [-4.91, -4.91, 17.16], [-6.55, -6.55, 17.92], [-4.91, -4.91, 18.67], [-6.55, -6.55, 20.48], [-4.89, -4.91, 20.98], [-6.49, -6.58, 21.97], [-4.87, -5.02, 24.66], [-6.5, -6.6, 24.33], [-6.46, -4.42, 26.67], [-6.55, -3.28, 7.17], [-4.91, -1.64, 8.0], [-6.55, -3.28, 8.68], [-4.92, -1.63, 10.54], [-6.56, -3.27, 11.3], [-4.91, -1.64, 12.03], [-6.55, -3.27, 13.85], [-4.91, -1.64, 14.6], [-6.55, -3.27, 15.35], [-4.91, -1.64, 17.16], [-6.55, -3.27, 17.92], [-4.91, -1.64, 18.67], [-6.55, -3.27, 20.48], [-4.89, -1.67, 21.57], [-6.46, -3.33, 21.97], [-4.94, -1.63, 23.89], [-6.49, -3.36, 24.46], [-4.51, -2.6, 26.58], [-3.28, -9.83, 7.17], [-8.19, -8.19, 8.0], [-3.27, -9.83, 8.68], [-8.2, -8.18, 10.54], [-3.28, -9.82, 11.3], [-8.18, -8.18, 12.03], [-3.27, -9.82, 13.85], [-8.18, -8.18, 14.6], [-3.27, -9.82, 15.35], [-8.18, -8.18, 17.16], [-3.27, -9.82, 17.92], [-8.18, -8.18, 18.67], [-3.27, -9.82, 20.48], [-8.16, -8.18, 21.01], [-3.12, -9.87, 21.95], [-8.19, -8.24, 24.54], [-3.33, -9.8, 24.26], [-3.52, -8.74, 26.43], [-3.28, -6.56, 7.17], [-1.64, -4.92, 8.0], [-3.27, -6.55, 8.68], [-1.65, -4.9, 10.54], [-3.28, -6.55, 11.3], [-1.64, -4.91, 12.03], [-3.27, -6.55, 13.85], [-1.64, -4.91, 14.6], [-3.27, -6.55, 15.35], [-1.64, -4.91, 17.16], [-3.27, -6.55, 17.92], [-1.64, -4.91, 18.67], [-3.27, -6.55, 20.48], [-1.59, -4.92, 21.57], [-3.21, -6.59, 21.97], [-1.56, -4.93, 23.87], [-3.2, -6.55, 24.3], [-2.88, -5.37, 26.4], [-3.28, -3.28, 7.17], [-1.64, -1.64, 8.0], [-3.27, -3.28, 8.68], [-1.65, -1.63, 10.54], [-3.28, -3.27, 11.3], [-1.64, -1.64, 12.03], [-3.27, -3.27, 13.85], [-1.64, -1.64, 14.6], [-3.27, -3.27, 15.35], [-1.64, -1.64, 17.16], [-3.27, -3.27, 17.92], [-1.64, -1.64, 18.67], [-3.27, -3.27, 20.48], [-1.63, -1.66, 20.98], [-3.22, -3.29, 21.98], [-1.7, -1.66, 24.31], [-3.28, -3.38, 24.44], [-1.58, -2.17, 25.72], [-3.28, -0.01, 7.17], [-4.91, -11.46, 8.0], [-3.27, -0.01, 8.68], [-4.92, -11.45, 10.54], [-6.56, -13.09, 11.3], [-4.91, -11.46, 12.03], [-3.27, 0.0, 13.85], [-4.91, -11.46, 14.6], [-3.27, 0.0, 15.35], [-4.91, -11.46, 17.16], [-3.27, 0.0, 17.92], [-4.91, -11.46, 18.67], [-3.27, 0.0, 20.48], [-4.91, -11.45, 21.5], [-3.22, -0.04, 21.96], [-4.91, -11.47, 23.95], [-6.6, -13.08, 24.27], [-6.24, -12.92, 26.54], [-0.0, -0.01, 7.17], [-8.19, -11.46, 8.0], [-6.55, -0.01, 8.68], [-8.2, -11.45, 10.54], [-3.28, -13.09, 11.3], [-8.18, -11.46, 12.03], [0.0, 0.0, 13.85], [-8.18, -11.46, 14.6], [0.0, 0.0, 15.35], [-8.18, -11.46, 17.16], [0.0, 0.0, 17.92], [-8.18, -11.46, 18.67], [0.0, 0.0, 20.48], [-8.17, -11.48, 21.03], [-0.03, -0.05, 21.97], [-8.12, -11.38, 24.07], [-0.03, -0.03, 24.26], [-8.62, -11.62, 25.49], [-7.13, -3.99, 37.63], [-4.17, -4.25, 36.7], [-2.16, -2.63, 35.94], [-3.82, -6.59, 35.19], [-1.81, -4.96, 34.77], [-5.27, -5.11, 33.6], [-2.96, -5.91, 32.74], [-7.18, -6.68, 31.96], [-4.11, -6.9, 30.78], [-2.08, -5.27, 30.21], [-6.23, -6.01, 29.6], [-4.25, -4.37, 29.04], [-1.51, -4.83, 27.77], [-5.98, -2.83, 27.8], [-4.68, -7.26, 37.63], [-8.26, -7.53, 36.7], [-6.25, -5.91, 35.94], [-7.91, -9.87, 35.19], [-5.9, -8.23, 34.77], [-2.82, -8.39, 33.6], [-7.05, -9.19, 32.74], [-4.74, -9.99, 31.96], [-8.26, -10.15, 30.81], [-6.23, -8.52, 30.33], [-3.95, -9.13, 29.59], [-8.2, -7.69, 28.92], [-4.97, -7.58, 27.59], [-4.7, -5.07, 26.63], [-8.77, -10.54, 37.63], [-5.81, -10.8, 36.7], [-3.8, -9.18, 35.94], [-2.18, -0.05, 35.19], [-3.45, -11.51, 34.77], [-6.91, -11.66, 33.6], [-4.59, -12.46, 32.74], [-5.52, -0.18, 31.86], [-2.37, -0.38, 30.61], [-3.77, -11.72, 30.21], [-7.74, -12.39, 29.65], [-5.9, -10.78, 28.86], [-2.84, -10.3, 27.76], [-8.22, -8.26, 26.41], [-3.04, -0.72, 37.63], [-6.63, -0.98, 36.7], [-7.89, -12.45, 35.94], [-6.27, -3.32, 35.19], [-4.26, -1.69, 34.77], [-1.18, -1.84, 33.6], [-5.41, -2.64, 32.74], [-3.06, -3.4, 31.88], [-6.56, -3.53, 30.66], [-4.44, -1.96, 30.1], [-1.97, -2.73, 29.26], [-6.37, -0.6, 28.68], [-2.95, -1.61, 27.35], [-7.57, -11.76, 27.13]], "relaxed_positions_A": [[-6.55, -9.83, 7.17], [-4.91, -8.19, 8.0], [-6.55, -9.83, 8.68], [-4.92, -8.18, 10.54], [-6.56, -9.82, 11.3], [-4.91, -8.18, 12.03], [-6.55, -9.82, 13.85], [-4.91, -8.18, 14.6], [-6.55, -9.82, 15.35], [-4.91, -8.18, 17.16], [-6.55, -9.82, 17.92], [-4.91, -8.18, 18.67], [-6.55, -9.82, 20.48], [-4.9, -8.19, 21.49], [-6.67, -9.86, 21.97], [-4.87, -8.16, 23.78], [-6.41, -9.72, 24.39], [-6.39, -8.15, 26.32], [-6.55, -6.56, 7.17], [-4.91, -4.92, 8.0], [-6.55, -6.55, 8.68], [-4.92, -4.9, 10.54], [-6.56, -6.55, 11.3], [-4.91, -4.91, 12.03], [-6.55, -6.55, 13.85], [-4.91, -4.91, 14.6], [-6.55, -6.55, 15.35], [-4.91, -4.91, 17.16], [-6.55, -6.55, 17.92], [-4.91, -4.91, 18.67], [-6.55, -6.55, 20.48], [-4.9, -4.92, 20.97], [-6.51, -6.58, 21.97], [-4.84, -5.01, 24.62], [-6.49, -6.57, 24.35], [-6.47, -4.6, 26.61], [-6.55, -3.28, 7.17], [-4.91, -1.64, 8.0], [-6.55, -3.28, 8.68], [-4.92, -1.63, 10.54], [-6.56, -3.27, 11.3], [-4.91, -1.64, 12.03], [-6.55, -3.27, 13.85], [-4.91, -1.64, 14.6], [-6.55, -3.27, 15.35], [-4.91, -1.64, 17.16], [-6.55, -3.27, 17.92], [-4.91, -1.64, 18.67], [-6.55, -3.27, 20.48], [-4.91, -1.67, 21.57], [-6.48, -3.32, 21.98], [-4.92, -1.61, 23.9], [-6.47, -3.35, 24.49], [-4.62, -2.69, 26.54], [-3.28, -9.83, 7.17], [-8.19, -8.19, 8.0], [-3.27, -9.83, 8.68], [-8.2, -8.18, 10.54], [-3.28, -9.82, 11.3], [-8.18, -8.18, 12.03], [-3.27, -9.82, 13.85], [-8.18, -8.18, 14.6], [-3.27, -9.82, 15.35], [-8.18, -8.18, 17.16], [-3.27, -9.82, 17.92], [-8.18, -8.18, 18.67], [-3.27, -9.82, 20.48], [-8.17, -8.17, 21.01], [-3.14, -9.86, 21.95], [-8.18, -8.22, 24.52], [-3.32, -9.77, 24.23], [-3.5, -8.68, 26.42], [-3.28, -6.56, 7.17], [-1.64, -4.92, 8.0], [-3.27, -6.55, 8.68], [-1.65, -4.9, 10.54], [-3.28, -6.55, 11.3], [-1.64, -4.91, 12.03], [-3.27, -6.55, 13.85], [-1.64, -4.91, 14.6], [-3.27, -6.55, 15.35], [-1.64, -4.91, 17.16], [-3.27, -6.55, 17.92], [-1.64, -4.91, 18.67], [-3.27, -6.55, 20.48], [-1.59, -4.91, 21.57], [-3.23, -6.57, 21.96], [-1.55, -4.92, 23.85], [-3.19, -6.55, 24.3], [-2.85, -5.3, 26.41], [-3.28, -3.28, 7.17], [-1.64, -1.64, 8.0], [-3.27, -3.28, 8.68], [-1.65, -1.63, 10.54], [-3.28, -3.27, 11.3], [-1.64, -1.64, 12.03], [-3.27, -3.27, 13.85], [-1.64, -1.64, 14.6], [-3.27, -3.27, 15.35], [-1.64, -1.64, 17.16], [-3.27, -3.27, 17.92], [-1.64, -1.64, 18.67], [-3.27, -3.27, 20.48], [-1.63, -1.66, 20.95], [-3.24, -3.28, 21.97], [-1.66, -1.65, 24.4], [-3.25, -3.39, 24.38], [-1.62, -2.25, 25.77], [-3.28, -0.01, 7.17], [-4.91, -11.46, 8.0], [-3.27, -0.01, 8.68], [-4.92, -11.45, 10.54], [-6.56, -13.09, 11.3], [-4.91, -11.46, 12.03], [-3.27, 0.0, 13.85], [-4.91, -11.46, 14.6], [-3.27, 0.0, 15.35], [-4.91, -11.46, 17.16], [-3.27, 0.0, 17.92], [-4.91, -11.46, 18.67], [-3.27, 0.0, 20.48], [-4.92, -11.44, 21.53], [-3.25, -0.02, 21.96], [-4.9, -11.45, 23.93], [-6.57, -13.07, 24.23], [-6.31, -12.99, 26.51], [-0.0, -0.01, 7.17], [-8.19, -11.46, 8.0], [-6.55, -0.01, 8.68], [-8.2, -11.45, 10.54], [-3.28, -13.09, 11.3], [-8.18, -11.46, 12.03], [0.0, 0.0, 13.85], [-8.18, -11.46, 14.6], [0.0, 0.0, 15.35], [-8.18, -11.46, 17.16], [0.0, 0.0, 17.92], [-8.18, -11.46, 18.67], [0.0, 0.0, 20.48], [-8.18, -11.47, 21.0], [-0.08, -0.07, 21.96], [-8.13, -11.39, 24.04], [0.01, 0.01, 24.27], [-8.63, -11.49, 25.49], [-7.17, -4.03, 37.65], [-4.21, -4.29, 36.72], [-2.2, -2.67, 35.96], [-3.86, -6.63, 35.22], [-1.85, -5.0, 34.79], [-5.31, -5.15, 33.62], [-3.0, -5.95, 32.76], [-7.22, -6.74, 31.99], [-4.18, -6.96, 30.81], [-2.18, -5.31, 30.27], [-6.33, -6.09, 29.66], [-4.34, -4.42, 29.06], [-1.5, -4.86, 27.83], [-6.11, -2.94, 27.71], [-4.72, -7.3, 37.65], [-8.3, -7.56, 36.72], [-6.29, -5.95, 35.96], [-7.95, -9.9, 35.22], [-5.94, -8.27, 34.79], [-2.86, -8.42, 33.62], [-7.09, -9.22, 32.76], [-4.77, -10.03, 31.96], [-8.31, -10.22, 30.83], [-6.28, -8.57, 30.35], [-3.98, -9.19, 29.56], [-8.26, -7.73, 28.94], [-4.94, -7.54, 27.55], [-4.65, -5.06, 26.61], [-8.81, -10.57, 37.65], [-5.85, -10.84, 36.72], [-3.84, -9.22, 35.96], [-2.22, -0.08, 35.22], [-3.49, -11.54, 34.79], [-6.95, -11.7, 33.62], [-4.63, -12.5, 32.76], [-5.54, -0.22, 31.87], [-2.47, -0.39, 30.65], [-3.81, -11.79, 30.23], [-7.84, -12.46, 29.58], [-5.95, -10.81, 28.89], [-2.81, -10.31, 27.72], [-8.2, -8.25, 26.43], [-3.08, -0.75, 37.65], [-6.67, -1.02, 36.72], [-7.93, -12.49, 35.96], [-6.31, -3.36, 35.22], [-4.3, -1.72, 34.79], [-1.22, -1.88, 33.62], [-5.45, -2.68, 32.76], [-3.09, -3.44, 31.9], [-6.63, -3.59, 30.71], [-4.45, -2.01, 30.13], [-1.97, -2.72, 29.25], [-6.53, -0.81, 28.83], [-3.05, -1.69, 27.34], [-7.54, -11.79, 27.15]], "largest_force_eV_per_A": 0.057}, "notes_on_the_results": {"warnings": ["The joined cell has rearranged, moving an atom of O in CaO₂ by 2.4 Å and an atom of Ni in Ni₃Sn₄ by 2.2 Å, and another search could end elsewhere.", "The crystals have begun to react or mix, and the values include that. These atoms have lost at least half of their shortest bonds to their own crystal, and are bonded to the other: 8 O of CaO₂ (from O to Ni) and 1 Ni of Ni₃Sn₄ (from Sn to O).", "Alone, the slab of Ni₃Sn₄ has rearranged, moving an atom of Ni by 2.5 Å. Its bare levels are that slab's, and the work is measured against it."]}, "run_times": ["structure search with the learned potential PET-MAD and D3 (200 atoms): 739 s on 16 vCPUs (AMD EPYC).", "r²SCAN+rVV10 potentials and edges of a bulk crystal in our DFT code (3 atoms): 4 s on 16 vCPUs (AMD EPYC).", "HSE06 band edges of a bulk crystal in our DFT code (3 atoms): 6 s on 16 vCPUs (AMD EPYC).", "r²SCAN+rVV10 relaxation of a slab in our DFT code, 7 runs (56 to 200 atoms): 79 to 1,967 s each on 16 vCPUs (AMD EPYC).", "r²SCAN+rVV10 single point of a slab in our DFT code, 3 runs (200 atoms): 474 to 571 s each on 60 vCPUs (Intel Xeon).", "r²SCAN+rVV10 single point of a slab in our DFT code, 4 runs (56 to 144 atoms): 99 to 318 s each on 16 vCPUs (AMD EPYC, Intel Xeon)."]}